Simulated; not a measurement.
{"formula": "RbGdP2Se6", "space_group": "P2_1", "property": "magnetic ordering temperature, exchange couplings and magnons", "method": {"name": "r²SCAN+rVV10 fit to collinear orders' energies, with a classical Monte Carlo", "program": "The DFT code and UppASD 6.0.2", "known_error": "Our tests had too few crystals with such spins to give its error."}, "notes": ["These values belong to the calculated collinear order, which may well not be the real one, and another order would have others.", "The couplings are from the energies of collinear orders, with the relaxed crystal held. 15 runs were made, in cells of up to 40 atoms. The k-meshes have 12 to 24 points.", "The Curie–Weiss temperature is much rougher than an ordering temperature, and can have the wrong sign where couplings compete.", "A coupling's neighbours are the number of such pairs that an atom of its first site has, on average.", "With the same couplings, quantum spins S would have mean-field and Curie–Weiss temperatures (S + 1)/S times as large as these classical ones.", "The model leaves out the spins' dipolar energy, which matters where they order at a few kelvin.", "The remaining notes are on the crystal's structure and ground state.", "The gap in r²SCAN+rVV10 is typically 20 to 30% too narrow, by our tests.", "r²SCAN+rVV10 can choose the wrong magnetic order, or give one to a crystal that really has none."], "caution": "Some of these results are doubtful; see the notes after them.", "structure": {"cell": {"a": 6.842, "b": 7.57, "c": 10.585, "beta": 92.89}, "sites": [["Rb", "2a", 0.197, 0, -0.001], ["Gd", "2a", 0.2827, 0.7892, 0.4991], ["P", "2a", 0.1802, 0.2968, 0.3282], ["P", "2a", 0.2938, 0.521, 0.2134], ["Se", "2a", 0.0812, 0.7274, 0.2427], ["Se", "2a", 0.0992, 0.7017, 0.7504], ["Se", "2a", 0.135, 0.4179, 0.5156], ["Se", "2a", 0.319, 0.4386, 0.0223], ["Se", "2a", 0.4175, 0.0981, 0.3315], ["Se", "2a", 0.4407, 0.1001, 0.6696]], "relaxed_in": "r²SCAN+rVV10", "starting_structure": "a guess, made by putting other elements into another crystal's structure, and relaxing or resizing it with learned potentials"}, "values": {"curie_temperature_K": 1.3, "mean_field_temperature_K": 3.5, "curie_weiss_temperature_K": 3.5, "model_keeps_the_order": true, "magnon_bandwidth_meV": 0.49, "mean_spins_with_what_they_induce_μB": {"Gd": 7.0}, "chief_couplings": [{"pair": "Gd–Gd", "distance_Å": 4.81, "neighbours": 2, "J_meV": 0.35}, {"pair": "Gd–Gd", "distance_Å": 5.41, "neighbours": 2, "J_meV": 0.03}, {"pair": "Gd–Gd", "distance_Å": 6.84, "neighbours": 2, "J_meV": 0.08}]}, "ground_state": {"method": "r²SCAN+rVV10", "program": "dft", "energy_above_hull_meV_per_atom": 0, "magnetic_order": "ferromagnetic", "kind_of_order_is_decided_in_this_method": false}, "notes_on_the_results": {"notes": ["They are fitted to E = −Σ J e·e over pairs of unit vectors, so a positive J favours parallel spins. There are 5 couplings, out to 10.6 Å, which take in those of longer bonds. Of the couplings, 2 are too small to tell from none, and taken as none. The fit misses the energies by 0.00 meV per spin, where those energies span 0.85 meV per spin.", "All of one atom's couplings add up to: Gd +0.91 meV.", "In the model this order is stable against every small turn, so no spiral, canting or other order lies lower.", "In one direction its order has next to no stiffness, since its layers or chains are hardly coupled or since couplings cancel, and a lone layer or chain of such spins never quite orders. So the Monte Carlo's figure is only an estimate: the temperature at which the order spreads across the finite sample that was simulated, or across one of its layers. Whether and where the real crystal orders would depend on its anisotropy and on quantum fluctuations, which are left out.", "The magnons are from linear spin-wave theory without anisotropy, and some spins twist almost freely, at least in one direction, so no stiffness is given for the long waves.", "The remaining notes are on the crystal's structure and ground state.", "The magnetic order is undecided, since the lowest states are too close to rank with confidence."]}, "run_times": {"this_property": ["r²SCAN+rVV10 single point, 15 runs (spin-polarised): from 9 s (20 atoms, 24 k-points) to 53 s (40 atoms, 12 k-points) on 16 vCPUs, summing to 9.1 min.", "UppASD, classical Heisenberg Monte Carlo temperature scan with the model's ground state and spin waves (2 spins and 6 couplings per cell, supercells of some thousands of spins): 35 s on 16 vCPUs (AMD EPYC).", "Together these used 2.6 vCPU-hours."]}}